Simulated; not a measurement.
{"series": "On metals with an adatom, a metal atom takes 2 Cl and then 1 TMEDA", "what_changes": "the surface", "about": "These values are gathered from the members' own records, and the series may have further members that aren't given here. A pair of members is compared in the methods that have both. The methods disagree on it if two put it in opposite orders, each by more than any stated margin, and it's otherwise too close to tell if one is within that margin. Signs are counted likewise. A percentage is null where the mean size is within the margin. Agreement between methods doesn't show that they're right.", "quantities": [{"quantity": "the energy of the whole removal from this site, in eV", "methods_and_checks": ["A model of a step in thermal atomic layer etching. Materials and reagents are varied systematically, so this pair needn't be a known or workable etch. Each value is the energy of its equation's right side less the left, so a large positive one is a very unfavourable step. What isn't in square brackets is a gas. Each gas is the one written molecule, though some would condense or form dimers, as those of Al and Ga do strongly. Plane-wave PAW DFT, with no zero-point terms. Learned potentials proposed the structures, r²SCAN+rVV10 converged them, and any other method is a single point on those. RPBE has no dispersion term, so can put a state that dispersion binds, as it does a large adsorbed molecule, far too high. This sort of step hasn't been checked against measurements on surfaces."], "members": [{"member": "Co(0001) with an adatom", "note": "[surface] + 2 HCl + TMEDA → [flat surface] + CoCl₂(TMEDA) + H₂. Its own record lists a doubt.", "r²SCAN+rVV10": -2.32, "rev-vdW-DF2": -1.67, "RPBE": -1.35}, {"member": "Cu(111) with an adatom", "note": "[surface] + 2 HCl + TMEDA → [flat surface] + CuCl₂(TMEDA) + H₂.", "r²SCAN+rVV10": -1.49, "rev-vdW-DF2": -1.11, "RPBE": -0.68}, {"member": "Fe(110) with an adatom", "note": "[surface] + 2 HCl + TMEDA → [flat surface] + FeCl₂(TMEDA) + H₂.", "r²SCAN+rVV10": -2.28, "rev-vdW-DF2": -1.86, "RPBE": -1.56}, {"member": "Ni(111) with an adatom", "note": "[surface] + 2 HCl + TMEDA → [flat surface] + NiCl₂(TMEDA) + H₂.", "r²SCAN+rVV10": -2.71, "rev-vdW-DF2": -1.68, "RPBE": -1.35}], "agreement": {"margin": 0.03, "all methods but RPBE": {"on_each_member's_sign": {"agree": 4, "disagree": 0}, "on_each_pair's_order": {"agree": 3, "disagree": 2, "too_close_to_tell": 1}}, "all methods": {"on_each_member's_sign": {"agree": 4, "disagree": 0}, "on_each_pair's_order": {"agree": 3, "disagree": 2, "too_close_to_tell": 1}}, "rev-vdW-DF2 against r²SCAN+rVV10": {"on_each_member's_sign": {"agree": 4, "disagree": 0}, "on_each_pair's_order": {"agree": 3, "disagree": 2, "too_close_to_tell": 1}, "mean_difference": 0.62, "mean_absolute_difference_as_percent_of_the_mean_size": 28.2, "mean_absolute_difference_in_changes_between_members_as_percent_of_their_mean_size": 58.9}, "RPBE against r²SCAN+rVV10": {"on_each_member's_sign": {"agree": 4, "disagree": 0}, "on_each_pair's_order": {"agree": 3, "disagree": 2, "too_close_to_tell": 1}, "mean_difference": 0.965, "mean_absolute_difference_as_percent_of_the_mean_size": 43.9, "mean_absolute_difference_in_changes_between_members_as_percent_of_their_mean_size": 56.2}}}, {"quantity": "the energy of the whole removal from the bulk crystal, in eV", "methods_and_checks": ["A model of a step in thermal atomic layer etching. Materials and reagents are varied systematically, so this pair needn't be a known or workable etch. Each value is the energy of its equation's right side less the left, so a large positive one is a very unfavourable step. What isn't in square brackets is a gas. Each gas is the one written molecule, though some would condense or form dimers, as those of Al and Ga do strongly. Plane-wave PAW DFT, with no zero-point terms. Learned potentials proposed the structures, r²SCAN+rVV10 converged them, and any other method is a single point on those. RPBE has no dispersion term, so can put a state that dispersion binds, as it does a large adsorbed molecule, far too high. This sort of step hasn't been checked against measurements on surfaces."], "members": [{"member": "Co(0001) with an adatom", "note": "[Co's share of the crystal] + 2 HCl + TMEDA → CoCl₂(TMEDA) + H₂. It doesn't depend on the face. Its own record lists a doubt.", "r²SCAN+rVV10": -1.47, "rev-vdW-DF2": -0.6, "RPBE": -0.5}, {"member": "Cu(111) with an adatom", "note": "[Cu's share of the crystal] + 2 HCl + TMEDA → CuCl₂(TMEDA) + H₂. It doesn't depend on the face.", "r²SCAN+rVV10": -0.52, "rev-vdW-DF2": -0.29, "RPBE": 0.04}, {"member": "Fe(110) with an adatom", "note": "[Fe's share of the crystal] + 2 HCl + TMEDA → FeCl₂(TMEDA) + H₂. It doesn't depend on the face.", "r²SCAN+rVV10": -1.69, "rev-vdW-DF2": -1.02, "RPBE": -0.87}, {"member": "Ni(111) with an adatom", "note": "[Ni's share of the crystal] + 2 HCl + TMEDA → NiCl₂(TMEDA) + H₂. It doesn't depend on the face.", "r²SCAN+rVV10": -1.4, "rev-vdW-DF2": -0.54, "RPBE": -0.35}], "agreement": {"margin": 0.03, "all methods but RPBE": {"on_each_member's_sign": {"agree": 4, "disagree": 0}, "on_each_pair's_order": {"agree": 6, "disagree": 0}}, "all methods": {"on_each_member's_sign": {"agree": 3, "disagree": 1}, "on_each_pair's_order": {"agree": 6, "disagree": 0}}, "rev-vdW-DF2 against r²SCAN+rVV10": {"on_each_member's_sign": {"agree": 4, "disagree": 0}, "on_each_pair's_order": {"agree": 6, "disagree": 0}, "mean_difference": 0.657, "mean_absolute_difference_as_percent_of_the_mean_size": 51.8, "mean_absolute_difference_in_changes_between_members_as_percent_of_their_mean_size": 58.9}, "RPBE against r²SCAN+rVV10": {"on_each_member's_sign": {"agree": 3, "disagree": 1}, "on_each_pair's_order": {"agree": 6, "disagree": 0}, "mean_difference": 0.85, "mean_absolute_difference_as_percent_of_the_mean_size": 66.9, "mean_absolute_difference_in_changes_between_members_as_percent_of_their_mean_size": 45.3}}}]}